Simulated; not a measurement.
{"material": "amorphous Al₆₈Si₃₂ oxide", "family": "silicate, aluminate and oxynitride glasses", "design": {"Al": 68, "Mg": 0, "Sr": 0, "La": 0, "Y": 0, "Sc": 0, "Ta": 0, "Ti": 0, "nitrogen": 0}, "nominal_atomic_percent": {"Al": 25.56, "Si": 12.03, "O": 62.41}, "method": "One small cell of this glass, which a learned potential quenched from the melt. r²SCAN in the DFT code relaxed the atoms without spin, in a cell whose volume the potential had set, and HSE06 was run on the result. A gap lies between a cell's highest filled and lowest empty levels at Γ, so tail and defect states count. The formation energy is from the elements' crystals and O₂ and N₂ molecules, with no correction. The quench is many orders of magnitude faster than any real melt's, and the glass has no hydrogen or pores, so a deposited film may be denser or lighter. This composition may crystallise or unmix when it is really melted.", "check_against_measurements": "None of these values has been checked against measurements.", "atoms_in_the_cell": {"Al": 20, "O": 50, "Si": 10}, "shows_crystalline_order": false, "formation_energy_ev_per_atom": -3.015, "r2scan_gap_ev": 4.439, "hse06_gap_ev": 5.551, "relaxation": {"converged": true, "steps": 7, "energy_change_ev": -0.072, "largest_force_left_ev_per_angstrom": 0.013}, "structure_from_the_learned_potential": {"cubic_cell_side_angstrom": 10.033, "positions_angstrom": {"Al": [[0.683, 6.918, 9.356], [6.002, 7.091, 7.498], [4.075, 2.175, 9.64], [4.923, 9.52, 8.234], [6.827, 5.376, 3.289], [9.047, 4.212, 0.913], [9.85, 4.009, 4.785], [4.089, 5.623, 2.007], [1.986, 9.913, 9.659], [1.312, 1.759, 1.446], [2.822, 4.516, 5.497], [1.61, 4.492, 0.037], [5.802, 4.662, 6.374], [0.049, 0.845, 7.308], [3.418, 7.822, 0.435], [6.992, 2.585, 4.683], [8.346, 8.362, 8.054], [1.697, 1.697, 4.791], [6.992, 0.319, 2.805], [3.795, 5.346, 8.904]], "O": [[10.017, 7.224, 7.749], [8.675, 2.805, 4.873], [4.547, 1.301, 7.955], [3.512, 7.736, 2.159], [8.196, 6.428, 3.318], [1.735, 8.149, 0.013], [1.423, 0.307, 8.114], [1.431, 3.412, 5.421], [0.935, 6.784, 3.266], [2.349, 5.176, 1.539], [6.404, 4.316, 4.663], [2.726, 1.358, 0.414], [9.61, 5.605, 5.496], [2.054, 5.79, 8.885], [7.756, 6.766, 7.258], [2.952, 6.097, 6.237], [0.285, 4.331, 3.086], [4.358, 8.161, 7.201], [7.902, 0.29, 1.331], [0.378, 0.689, 5.49], [4.307, 6.301, 0.28], [3.264, 3.725, 9.396], [7.912, 0.253, 4.308], [1.607, 1.671, 3.104], [3.908, 9.268, 9.617], [4.215, 3.625, 6.299], [0.001, 5.62, 0.368], [9.032, 8.518, 9.659], [6.519, 8.674, 8.257], [9.089, 2.092, 7.84], [9.498, 8.253, 4.796], [7.495, 4.189, 1.98], [5.592, 2.312, 0.458], [8.787, 9.613, 6.868], [5.432, 6.504, 2.992], [0.568, 3.186, 0.696], [5.704, 9.211, 2.861], [5.845, 1.666, 5.647], [5.262, 5.543, 7.991], [8.009, 3.606, 9.692], [6.487, 2.041, 2.956], [3.173, 1.319, 5.618], [9.43, 8.45, 2.206], [2.915, 5.07, 3.817], [7.027, 3.716, 7.188], [5.02, 4.164, 2.155], [0.492, 0.323, 0.77], [9.403, 4.664, 7.843], [5.536, 6.476, 5.812], [3.954, 8.136, 4.603]], "Si": [[9.462, 7.39, 3.413], [6.153, 3.124, 1.721], [4.734, 8.009, 3.186], [1.529, 5.337, 2.957], [9.173, 9.432, 0.972], [9.229, 6.001, 6.984], [4.041, 7.211, 5.897], [8.304, 3.447, 8.129], [4.444, 1.927, 6.343], [9.086, 9.733, 5.221]]}}, "structure_relaxed_by_dft": {"cubic_cell_side_angstrom": 10.033, "positions_angstrom": {"Al": [[0.695, 6.918, 9.368], [6.012, 7.081, 7.495], [4.073, 2.16, 9.651], [4.929, 9.514, 8.231], [6.833, 5.382, 3.322], [9.05, 4.213, 0.939], [9.855, 4.014, 4.767], [4.086, 5.632, 2.022], [1.961, 9.911, 9.66], [1.311, 1.755, 1.449], [2.805, 4.522, 5.49], [1.589, 4.491, 0.034], [5.806, 4.647, 6.388], [0.038, 0.823, 7.322], [3.446, 7.842, 0.456], [6.999, 2.578, 4.681], [8.362, 8.346, 8.038], [1.702, 1.691, 4.788], [7.0, 0.327, 2.788], [3.803, 5.34, 8.924]], "O": [[10.013, 7.219, 7.762], [8.671, 2.833, 4.83], [4.539, 1.294, 7.949], [3.527, 7.744, 2.178], [8.2, 6.432, 3.361], [1.762, 8.143, 0.025], [1.413, 0.256, 8.101], [1.428, 3.405, 5.412], [0.925, 6.807, 3.193], [2.351, 5.187, 1.524], [6.396, 4.305, 4.677], [2.718, 1.343, 0.406], [9.656, 5.6, 5.506], [2.055, 5.776, 8.895], [7.766, 6.755, 7.236], [2.947, 6.096, 6.241], [0.277, 4.34, 3.07], [4.359, 8.144, 7.21], [7.891, 0.344, 1.3], [0.359, 0.724, 5.507], [4.31, 6.315, 0.288], [3.272, 3.713, 9.394], [7.927, 0.27, 4.289], [1.605, 1.662, 3.105], [3.938, 9.282, 9.631], [4.205, 3.626, 6.297], [0.002, 5.615, 0.365], [9.036, 8.543, 9.639], [6.523, 8.656, 8.252], [9.09, 2.077, 7.862], [9.551, 8.285, 4.757], [7.474, 4.195, 2.004], [5.593, 2.303, 0.458], [8.773, 9.605, 6.846], [5.434, 6.499, 3.004], [0.571, 3.179, 0.693], [5.727, 9.201, 2.859], [5.85, 1.667, 5.659], [5.273, 5.534, 8.011], [8.017, 3.597, 9.719], [6.467, 2.043, 2.958], [3.175, 1.299, 5.623], [9.332, 8.459, 2.183], [2.888, 5.102, 3.817], [7.027, 3.705, 7.206], [4.982, 4.152, 2.154], [0.478, 0.325, 0.76], [9.397, 4.644, 7.844], [5.536, 6.461, 5.819], [3.98, 8.153, 4.619]], "Si": [[9.463, 7.406, 3.387], [6.136, 3.129, 1.729], [4.754, 8.015, 3.197], [1.522, 5.349, 2.927], [9.148, 9.458, 0.95], [9.249, 5.988, 6.988], [4.044, 7.205, 5.9], [8.305, 3.437, 8.154], [4.441, 1.929, 6.338], [9.098, 9.746, 5.208]]}}, "run_times": ["a learned potential's quench at 7 K/ps in LAMMPS, 4 melts to a run, 4 runs (399 atoms): 4,864 to 4,922 s each on 4 vCPUs (Intel Xeon).", "a learned potential's quench of 6 small cells in LAMMPS (80 atoms): 203 s on 4 vCPUs (Intel Xeon).", "r²SCAN relaxation, 6 runs (77 to 80 atoms): 11 to 31 s each on 16 vCPUs (AMD EPYC, Intel Xeon).", "r²SCAN single point, 6 runs (77 to 80 atoms): 5 to 6 s each on 16 vCPUs (AMD EPYC, Intel Xeon).", "HSE06 single point, 6 runs (77 to 80 atoms): 12 to 19 s each on 16 vCPUs (AMD EPYC)."]}